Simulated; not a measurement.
{"formula": "Cs2TiH4F10", "space_group": "P2_1/c", "property": "effective masses", "method": {"name": "r²SCAN without spin–orbit coupling or phonons, as the bare bands' conductivity masses, averaged over each edge's carriers at 300 K", "program": "The DFT code and BoltzTraP2 26.3.1"}, "notes": ["A carrier's mass is the harmonic mean over directions.", "The distance to the next band is the least at one k-point, among the states within 0.1 eV of the edge.", "A density-of-states mass gives the effective density of states at 300 K, and can lie under the conductivity mass where a band isn't parabolic.", "Values are capped at 50 mₑ. A heavier mass is only rough, and the interpolation's noise can make it far too light.", "Coordinates of k are in the reciprocal axes of the conventional cell.", "The remaining notes are on the crystal's structure and ground state.", "The gap of a halide in r²SCAN is typically 25 to 35% too narrow, by our tests."], "caution": "Some of these results are doubtful; see the notes after them.", "structure": {"cell": {"a": 7.681, "b": 7.08, "c": 10.319, "beta": 115.69}, "sites": [["Cs", "4e", 0.368, 0.2157, 0.8343], ["Ti", "2a", 0, 0, 0], ["H", "4e", 0.1762, 0.5974, 0.9985], ["H", "4e", 0.2212, 0.7028, 0.7718], ["F", "4e", 0.0244, 0.7501, 0.4485], ["F", "4e", 0.0467, 0.582, 0.6868], ["F", "4e", 0.2631, 0.0341, 0.0635], ["F", "4e", 0.2794, 0.5068, 0.0328], ["F", "4e", 0.3393, 0.7275, 0.3204]], "relaxed_in": "r²SCAN", "starting_structure": "a guess, made by putting other elements into another crystal's structure, and relaxing or resizing it with learned potentials"}, "values": {"electron_mass_mₑ": "over 50", "electron_masses_by_direction_mₑ": {"along c": "over 50", "along b": "over 50", "normal to the bc plane": "over 50"}, "electron_density_of_states_mass_mₑ": 31, "effective_density_of_conduction_states_at_300_K_per_cm3": 4.2e+21, "conduction_bottom_at": "Γ", "distance_to_the_next_conduction_band_eV": 0.0, "hole_mass_mₑ": 33, "hole_masses_by_direction_mₑ": {"along b": 18, "at 11° from the normal to the bc plane": 34, "at 11° from c": "over 50"}, "hole_density_of_states_mass_mₑ": 19, "effective_density_of_valence_states_at_300_K_per_cm3": 2.1e+21, "valence_top_at": "near k = (0.24, 0, −0.41)", "distance_to_the_next_valence_band_eV": 0.0}, "ground_state": {"method": "r²SCAN", "program": "dft", "energy_above_hull_meV_per_atom": 0, "magnetic_order": "none"}, "notes_on_the_results": {"notes": ["Electrons, whose edge lies at Γ: 120 mₑ along c, 230 along b and over 7400 normal to the bc plane, with a harmonic mean of 230. Their density-of-states mass, with all bands and valleys, is 30.6 mₑ. At the edge's own wavevector, the next band lies 0.03 eV higher. Among the states within 0.1 eV of the edge, that vertical distance falls to zero.", "The valence band comes within 0.02 eV of its top at Γ too.", "Holes, whose edge lies at a point near k = (0.24, 0, −0.41): 17.5 mₑ along b, 33.8 at 11° from the normal to the bc plane and 180 at 11° from c, with a harmonic mean of 32.6. Their band comes within 0.02 eV of that edge at Γ, where the gap counts as direct. Their density-of-states mass, with all bands and valleys, is 19.0 mₑ. At the edge's own wavevector, the next band lies 0.04 eV lower. Among the states within 0.1 eV of the edge, that vertical distance falls to zero.", "A check of the slopes at some points suggests that the interpolation makes the electrons about 9% too light."], "on_the_method": {"known_error": "We have no test on bands as narrow as its electrons' and holes', whose masses depend strongly on the functional, and whose real carriers often hop as small polarons."}}, "run_times": {"this_property": ["r²SCAN single point with band energies, 4 runs (34 atoms, 24 k-points): from 14 s (bands at 35 k-points) to 66 s (bands at 320 k-points) on 16 vCPUs (Intel Xeon), summing to 2.8 min.", "r²SCAN single point with band energies (34 atoms, 24 k-points, bands at 1 k-point): 31 s on 4 vCPUs (Intel Xeon).", "BoltzTraP2, band interpolation and Boltzmann transport (34 atoms, 24 bands, 99 irreducible k-points): 7 s on 4 vCPUs (AMD EPYC).", "Together these used 47 vCPU-minutes."]}}